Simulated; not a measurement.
{"property": "ideal compressive strength", "host": "TaAl3", "host_structure": "D0₂₂", "load": "compression along [1 1 0]", "series": ["Ideal strengths of D0₂₂ TaAl3", "The ideal strength of D0₂₂ crystals in compression along [1 1 0]"], "definition": "The crystal is shortened along [1 1 0], which is z, with its atoms and the other five stresses relaxed. The stress and strain along z count as positive in compression. The x axis is along [0 0 1]. The ideal strength is the first peak of the true stress against the engineering strain, along a path that keeps the cell's periodicity and the symmetry that the load leaves. It is an upper bound for a crystal with no defects, and real ones usually fail far below it.", "method": "r²SCAN, PBEsol and RPBE each relaxed the crystal and followed its own path, in VASP 6.6.1 (a patched build), in a cell of 4 atoms with 3,087 k-points and Methfessel–Paxton smearing of 0.2 eV. All values are from plane waves to 600 eV and the PAW datasets Ta_sv_GW and Al. Stresses were corrected for the basis's Pulay stress. An optimiser of ours relaxed whatever the load's symmetry leaves free, until what was left should change the stress by about 1% or 0.02 GPa, though a point, even the peak, can be some 6% high where the crystal is about to give way. A fall of under 2% or 0.12 GPa isn't counted as a peak. The peak is the highest calculated point, so its strain can be off by half a step, and its stress can be about 2% low. The runs had no spin, and at the highest stress a start from parallel moments found no lower state. r²SCAN's path was tested near its highest stress, and further back if it was unstable there. The test took the phonons by finite displacements (Phonopy), at the 8 wavevectors of a supercell of 32 atoms with 216 k-points, and long waves in every direction from the elastic constants under that stress. It misses instabilities at other wavevectors, and any that has healed by that strain. Wavevectors are in the conventional cell's reciprocal vectors. A long wave's stiffness isn't given where a phonon at Γ is imaginary. There is no spin–orbit coupling, zero-point motion or temperature.", "known_errors": "Values of this sort haven't been checked against measurements. In a sample of cases, a finer k-mesh with less smearing moved most peaks by under 1%, but several metals' by up to 7%. Where a curve pauses, the mesh can also decide whether that pause counts as the first peak, and so change the value severalfold. Single points in a second code, our DFT code, on the same structures gave most peak stresses within 2%, and all over 1 GPa within 6%. A metal's first slope is less certain than its peak. ", "peak_stress_GPa": {"r2SCAN": null, "PBEsol": null, "RPBE": null}, "agreement": "Fewer than two methods gave a value.", "strain_at_the_peak_percent": {"r2SCAN": null, "PBEsol": null, "RPBE": null}, "how_the_path_ends": {"r2SCAN": "The stress hadn't clearly fallen at a strain of 30.0%, where the path was ended. Its highest was 374.8 GPa.", "PBEsol": "The stress hadn't clearly fallen at a strain of 30.0%, where the path was ended. Its highest was 367.0 GPa.", "RPBE": "The stress hadn't clearly fallen at a strain of 30.0%, where the path was ended. Its highest was 338.7 GPa."}, "earlier_instability": "In r²SCAN the path becomes unstable at about 12.9% strain and 74.5 GPa, which is 20% of its highest stress, by a soft phonon at q = (0.5, -0.5, 0). Beyond that the crystal would leave this path. It may fail there, or turn into a less symmetric form that carries more, which wasn't followed.", "unstrained_crystal": {"space_group": "I4/mmm (139)", "conventional_cell_to_which_the_indices_refer": {"r2SCAN": {"a_ang": 3.833, "c_ang": 8.496}, "PBEsol": {"a_ang": 3.83, "c_ang": 8.503}, "RPBE": {"a_ang": 3.882, "c_ang": 8.61}}, "modulus_under_this_load_from_the_elastic_constants_r2SCAN_GPa": 322, "the_same_from_a_parabola_through_the_path's_first_three_points_r2SCAN_GPa": 321, "structure_r2SCAN": {"cell_ang": [[4.248, -2.71, 0.0], [4.248, 2.71, 0.0], [-4.248, 0.0, 2.71]], "atoms_ang": ["Ta 0.000 0.000 0.000", "Al 4.248 0.000 0.000", "Al 2.124 -1.355 1.355", "Al 2.124 1.355 1.355"]}}, "path_r2SCAN": {"columns": ["strain_percent", "stress_GPa", "energy_meV_per_atom", "volume_change_percent", "strain_along_x_percent", "strain_along_y_percent", "the_Al–Al_bond_that_stretches_most_ang"], "rows": ["0.0 | -0.02 | 0.0 | 0.0 | 0.0 | 0.0 | 2.71", "0.8 | 2.65 | 1.0 | -0.6 | 0.1 | 0.1 | 2.712", "2.0 | 7.01 | 6.6 | -1.5 | 0.4 | 0.2 | 2.715", "4.0 | 15.3 | 28.4 | -3.0 | 0.7 | 0.4 | 2.72", "6.0 | 25.2 | 68.1 | -4.5 | 1.1 | 0.5 | 2.724", "8.0 | 36.7 | 129.2 | -6.0 | 1.4 | 0.7 | 2.73", "10.0 | 50.2 | 215.6 | -7.6 | 1.8 | 0.9 | 2.734", "12.0 | 65.8 | 331.6 | -9.1 | 2.2 | 1.1 | 2.741", "14.0 | 84.2 | 482.4 | -10.8 | 2.5 | 1.2 | 2.744", "16.0 | 105.1 | 673.8 | -12.3 | 2.8 | 1.5 | 2.752", "18.0 | 129.8 | 912.6 | -14.0 | 3.2 | 1.6 | 2.754", "20.0 | 158.2 | 1206.7 | -15.6 | 3.5 | 1.9 | 2.761", "22.0 | 191.3 | 1565.3 | -17.4 | 3.8 | 2.0 | 2.764", "24.0 | 228.5 | 1998.4 | -19.1 | 4.1 | 2.2 | 2.771", "26.0 | 270.9 | 2516.8 | -20.6 | 4.5 | 2.6 | 2.781", "28.0 | 320.1 | 3134.9 | -22.3 | 4.9 | 2.8 | 2.787", "30.0 | 374.8 | 3867.3 | -23.6 | 5.5 | 3.4 | 2.802"]}, "tests_of_stability_r2SCAN": {"columns": ["strain_percent", "lowest_phonon", "stiffness_of_the_softest_long_wave_GPa"], "rows": ["12.0 | 2.04 THz at q = (0.5, -0.5, 0) | 36.9", "14.0 | 2.16i THz at q = (0.5, -0.5, 0) | 21.7", "16.0 | 3.96i THz at q = (0.5, -0.5, 0) | 3.0", "18.0 | 5.36i THz at q = (0.5, -0.5, 0) | -18.0", "20.0 | 6.70i THz at q = (0.5, -0.5, 0) | –", "30.0 | 13.86i THz at q = (0.5, 0.5, 0) | –"]}, "path_PBEsol_strain_percent_and_stress_GPa": "0.0 0.01; 0.8 2.56; 2.0 6.76; 4.0 14.8; 6.0 24.3; 8.0 35.4; 10.0 48.6; 12.0 63.8; 14.0 81.7; 16.0 102.3; 18.0 126.5; 20.0 154.4; 22.0 186.8; 24.0 223.3; 26.0 265.0; 28.0 313.7; 30.0 367.0", "path_RPBE_strain_percent_and_stress_GPa": "0.0 0.0; 0.8 2.32; 2.0 6.15; 4.0 13.5; 6.0 22.2; 8.0 32.5; 10.0 44.6; 12.0 58.7; 14.0 75.1; 16.0 94.3; 18.0 116.6; 20.0 142.5; 22.0 172.5; 24.0 206.4; 26.0 245.0; 28.0 289.4; 30.0 338.7", "at_the_highest_stress_r2SCAN": {"space_group": "Fmmm (69)", "stresses_xx_yy_zz_yz_xz_xy_GPa_tension_positive": [-0.07, -0.17, -374.8, 0.0, 0.0, 0.0], "bonds_in_the_cell_with_their_lengths_unstrained_and_here_ang": ["2 Ta–Al: 2.71 to 2.80", "2 Al–Al: 2.71 to 2.80", "8 Ta–Al: 2.86 to 2.81", "8 Al–Al: 2.86 to 2.81", "2 Ta–Al: 2.71 to 1.90", "2 Al–Al: 2.71 to 1.90"], "structure": {"cell_ang": [[4.483, -2.802, 0.0], [4.483, 2.802, 0.0], [-4.483, 0.0, 1.897]], "atoms_ang": ["Ta 0.000 0.000 0.000", "Al 4.483 0.000 0.000", "Al 2.241 -1.401 0.949", "Al 2.241 1.401 0.949"]}}, "run_times": ["r²SCAN relaxation of the crystal, in VASP (4 atoms): 631 s on 16 vCPUs (AMD EPYC).", "r²SCAN relaxations along the path, in VASP, 3 runs (4 atoms): 91 to 1,341 s each on 16 vCPUs (AMD EPYC, Intel Xeon).", "r²SCAN single point at the peak, and a trial of moments, in VASP (4 atoms): 458 s on 16 vCPUs (AMD EPYC).", "r²SCAN phonons and stiffness of the unstrained crystal, in VASP (32 atoms): 1,838 s on 32 vCPUs (Intel Xeon).", "r²SCAN phonons and stiffness of the strained crystal, in VASP, 6 runs (32 atoms): 2,354 to 6,233 s each on 32 vCPUs (AMD EPYC, Intel Xeon).", "PBEsol relaxation of the crystal, in VASP (4 atoms): 64 s on 16 vCPUs (AMD EPYC).", "PBEsol relaxations along the path, in VASP (4 atoms): 728 s on 16 vCPUs (Intel Xeon).", "RPBE relaxation of the crystal, in VASP (4 atoms): 93 s on 16 vCPUs (AMD EPYC).", "RPBE relaxations along the path, in VASP (4 atoms): 657 s on 16 vCPUs (Intel Xeon)."]}